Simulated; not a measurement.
{"title": "S (adatom) + Ge (top layer) → S (top layer) + Ge (adatom), on Ge(001)-2×1", "sort": "incorporation of an adatom", "process": "epitaxy on Ge from the vapour, or its doping, pretreatment or contamination", "equation": "S (adatom) + Ge (top layer) → S (top layer) + Ge (adatom)", "surface": "Ge(001)-2×1: rows of dimers, eight to a cell. It is clean.", "series": [{"series": "incorporation of an adatom, as the dopant changes (crystal: Ge; face: (001)-2×1; cover: none)", "what_changes": "the dopant", "here": "S"}, {"series": "incorporation of an adatom, as the crystal changes (dopant: S; face: (001)-2×1; cover: none)", "what_changes": "the crystal", "here": "Ge"}], "method": {"slab": "The slab has 7 atomic layers, and was built at the bulk's r²SCAN+rVV10 lattice constants. Its lowest two layers are held, as is the underside's ending of H. The top's reconstruction and cover were chosen, and weren't tested against others. For this record DFT relaxed all but the 64 held atoms of the slab's 145 (Ge₁₁₂H₃₂S), in a periodic cell of 16.00 by 16.00 Å at 90° (2.56 nm²) that is 25 Å high.", "dft": "Plane-wave PAW DFT in our DFT code, with a cutoff of 510 eV (around which the plane waves fade out), the single k-point (0.25, 0.25), Gaussian smearing of 0.02 eV and a dipole correction. Structures were converged on r²SCAN+rVV10's own forces, to 0.03 eV/Å unless a doubt says otherwise, by our optimiser, in which a learned potential only chooses the next point. Each energy is then a single point with a search for lower electronic states, magnetic ones included. The values in HSE06-D3(BJ), rev-vdW-DF2 and RPBE are such single points on r²SCAN+rVV10's structures, and not those methods' own minima or saddles. RPBE has no dispersion term, so can put a state that dispersion binds, as it does a large adsorbed molecule, far too high.", "search": "Where a state's sites or forms were searched, that was done with the potential PET-MAD (PET-MAD-S 1.6, learned from r²SCAN without spin), with D3(BJ) added. DFT relaxed the lowest few, and its lowest is given, passing over any that were seen to have split or swapped atoms. A lower form may exist."}, "known_errors": ["This sort of energy hasn't been checked against measurements.", "On our structures, mostly of non-metals, VASP's single points repeated 133 of r²SCAN+rVV10's barriers to 0.008 eV on average (1% of their mean size), and 159 reaction energies to 0.012 eV (1%). A finer k-mesh moved such values by under 0.01 eV on average (under 1%), and by 0.17 eV at most.", "Energies are electronic ones, extrapolated to no smearing, with no zero-point, thermal or entropy terms and no spin–orbit coupling. They hold for this slab and coverage, and the slab's size wasn't varied for this case."], "values": [{"quantity": "incorporation energy", "definition": "The change in energy as an adatom of S and one Ge atom of the top layer swap roles, which is negative where that is favoured. Each adatom is in the lowest place that was found near the site, other than those in which it enters the lattice, which can be lower. No path between the two was calculated.", "eV": {"r²SCAN+rVV10": 0.07, "HSE06-D3(BJ)": 0.12, "rev-vdW-DF2": -0.24, "RPBE": -0.15}, "agreement": "The slab's 3 methods with dispersion disagree on the sign, and span 0.36 eV. RPBE, without dispersion, has the opposite sign to r²SCAN+rVV10."}], "states": {"about": "All of these are r²SCAN+rVV10's, unless a key names another method. An atom's number is its place in the cell, and a bonded neighbour is any atom within about 1.3 times the sum of the covalent radii, which at a saddle can be a mere contact. Bader's charges are left out where their basins were doubtful, and on a slab with covalent bonds between like atoms, where their signs can mislead. Löwdin's are on another scale, and are too positive by the electrons that their orbitals miss, as their mean shows. A slab's gap and edges are those of the whole thin slab at its k-points, surface states and underside included, so they aren't the material's own. Those points omit Γ, so they can overstate even the slab's gap, and serve only to compare states. The dipole is the whole cell's, and is positive where its positive end is on top.", "each": [{"state": "S as an adatom", "formula": "Ge₁₁₂H₃₂S", "forms_relaxed_by_dft": 8, "bonded_neighbours_Å": {"S145": "Ge15 2.25, Ge16 2.30", "Ge11": "Ge27 2.43, Ge23 2.43, Ge12 2.52"}, "loewdin_charges_e": {"S145": -0.25, "Ge11": 0.22, "mean of all atoms": 0.03}, "gap_eV": {"r²SCAN+rVV10": 0.71, "HSE06-D3(BJ)": 1.05}, "band_edges_from_the_vacuum_eV": {"r²SCAN+rVV10": {"highest_filled": -5.21, "lowest_empty": -4.5}, "HSE06-D3(BJ)": {"highest_filled": -5.31, "lowest_empty": -4.26}}, "dipole_e_Å": -0.26, "positions_Å": "Ge11 9.06 7.91 14.98; Ge12 11.44 7.98 15.79; Ge15 8.93 12.00 15.08; Ge16 11.36 12.00 15.12; Ge23 8.09 5.85 14.12; Ge27 8.07 9.94 14.09; S145 10.06 12.00 17.02"}, {"state": "S in the top layer, and the Ge atom that it displaced as an adatom nearby", "formula": "Ge₁₁₂H₃₂S", "forms_relaxed_by_dft": 8, "bonded_neighbours_Å": {"Ge145": "Ge14 2.48, Ge26 2.57, Ge10 2.58", "S11": "Ge23 2.39, Ge27 2.39, Ge12 2.53"}, "loewdin_charges_e": {"Ge145": 0.09, "S11": -0.16, "mean of all atoms": 0.03}, "gap_eV": {"r²SCAN+rVV10": 0.67, "HSE06-D3(BJ)": 1.01}, "band_edges_from_the_vacuum_eV": {"r²SCAN+rVV10": {"highest_filled": -5.06, "lowest_empty": -4.39}, "HSE06-D3(BJ)": {"highest_filled": -5.14, "lowest_empty": -4.14}}, "dipole_e_Å": -0.14, "positions_Å": "Ge10 3.27 8.13 15.51; S11 8.57 8.00 15.17; Ge12 11.04 8.01 15.70; Ge14 3.08 11.87 15.39; Ge23 8.16 5.94 14.04; Ge26 3.91 9.95 13.85; Ge27 8.12 10.05 14.03; Ge145 4.64 10.16 16.30"}]}, "run_times": ["relaxations with the learned potential PET-MAD and D3(BJ), 2 runs (145 atoms): 302 to 651 s each on 8 vCPUs (AMD EPYC).", "r²SCAN+rVV10 relaxation in our DFT code, with the learned potential PET-MAD choosing the steps, 16 runs (145 atoms): 122 to 976 s each on 16 vCPUs (AMD EPYC, Intel Xeon).", "r²SCAN+rVV10 single point in our DFT code, with a search for lower electronic states, 16 runs (145 atoms): 239 to 1,044 s each on 16 vCPUs (AMD EPYC, AMD EPYC 9755, Intel Xeon).", "rev-vdW-DF2 single point in our DFT code, with a search for lower electronic states, 2 runs (145 atoms): 153 to 333 s each on 16 vCPUs (AMD EPYC, Intel Xeon).", "RPBE single point in our DFT code, with a search for lower electronic states, 2 runs (145 atoms): 166 to 253 s each on 16 vCPUs (AMD EPYC, AMD EPYC 9755).", "HSE06-D3(BJ) single point in our DFT code, with a search for lower electronic states, 2 runs (145 atoms): 36 to 37 s each on one H100."]}